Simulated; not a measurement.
{"film": "amorphous In–Ga–Zn oxide (In:Ga:Zn = 2:1:1)", "defect": "an oxygen vacancy", "series": "Oxygen vacancies in amorphous In–Ga–Zn oxide (In:Ga:Zn = 2:1:1), from site to site", "method": "Plane-wave PAW DFT in our DFT code, at the one k-point (¼, ¼, ¼) and at the film's own fixed lattice. r²SCAN found the structures, with the middle of a smooth cutoff at 330 eV in the searches and then at 540 eV. HSE06, DD-PBE0 and HISS are single points at those structures, at 510 eV. DD-PBE0 has 1/ε∞ = 0.267 of exact exchange, by the film's calculated ε∞, and HISS is a double range-separated hybrid. An even number of electrons was relaxed without spin, and then tested for a lower magnetic state in r²SCAN, but in the hybrids only at saddles with a narrow gap. \"HSE06, relaxed\" is no single point, but has each structure converged again in HSE06. At each charge DFT relaxed starting structures about the site, and for a full shell that stayed there a learned potential proposed more. The lowest form at the site was taken, which needn't be the lowest in the cell. Where hops were searched, it then settled, step by step, into any lower minimum that it reaches with its electrons kept, either over less than 0.2 eV or, if that minimum is no hop away, by a way no higher than its lowest hop. Values are for the settled form unless they say otherwise. A vacancy lies at that O site of the perfect film which is left over when all O are matched to those by the least movement, so it can move while trapped electrons stay on some of the same metals. An ionised one often settles at another site, and its main level then includes that move. Annealing, which wasn't done, would let an ionised one find lower sites and the glass close up further about it, and so raise its levels. A hop moves an O or H by over 1.5 Å to another site, or changes what an H is bonded to. It keeps any trapped electrons at every minimum and saddle on its way, and in r²SCAN has a barrier back of at least 0.15 eV. Its barrier is r²SCAN's highest saddle over the start, with no zero-point energy or correction for images. Where it has several, those within 0.1 eV of that one were tested too, and some lower ones, as where its prefactor is large. Its rate adds the waiting time over any of them that lengthens the wait by a quarter or more in some method. An untested one may still be the slowest. A rate is along that one way, and counts no time in any minimum but the start. A hop's end may fall further. A single hop may be undone, so these aren't the activation energies of diffusion. Climbing-image nudged elastic bands (NEBs) ran towards the likeliest neighbouring minima. A saddle was sought at each hump, and any that converged was relaxed down both sides, until saddles, or NEBs with no hump, joined the two ends, or a few rounds had run. The lowest hops found are given, with each sort of end in turn. Rates are from harmonic transition-state theory with quantum modes and no thermal expansion, times Skodje and Truhlar's tunnelling factor for a parabolic barrier. A prefactor is one saddle's rate divided by exp(−barrier/kT), so it includes the zero-point energy, which the barrier leaves out. Every method's rate has r²SCAN's prefactor, in which any other mode within 15 cm⁻¹ of zero counts as 15. The modes are the whole cell's, at the lower cutoff. Structures and charges are r²SCAN's. In, Ga and Zn count as bonded to O within 2.65, 2.35 and 2.5 Å, and to H within 2.45, 2.2 and 2.25. A bond to O is broken or made if it passes that by 0.15 Å on both sides. Coordinates are in Å from the O, the vacant site, the H or the middle of two H.", "film's_making": "The film is modelled by 8 cubic, periodic and stoichiometric cells of 171 atoms, with no surface and no hydrogen of their own. A learned potential cooled each from a melt, at 10 K/ps from 1,900 to 700 K, at no pressure. r²SCAN relaxed the cells to zero pressure, though a cube keeps a shear stress of about 1 GPa, and aged them: it put a vacancy (neutral, and +2) or a proton at each O, or a hydride beside each metal atom, relaxed, undid that and relaxed again, and kept any form that was over 0.04 eV lower with no O–O or metal–metal bond. A wider search can still find lower ones. A sputtered or ALD film isn't made so, and its structure may differ.", "known_errors": "At 34 sites r²SCAN's search was repeated with twice the effort and another seed. Of their 50 lowest barriers, 37 stayed within 0.05 eV. The rest moved by a median of 24%, and three several-fold, mostly as the defect began in another form. At the full cutoff and with opposite finite differences, 12 hops' r²SCAN prefactors moved by 0.08 of a decade (root mean square; 20%), but the harmonic approximation itself wasn't tested. Converged again in cells eight times as large, in r²SCAN at the lower cutoff, 61 barriers moved by 0.10 eV (root mean square; 12% of their mean), and most where the defect rearranges the film widely. Nine more had saddles whose filled level lay over r²SCAN's conduction edge or within 0.3 eV of it, and at least four of those ionised. Even with their electrons kept at the defect, the nine fell by 25% on average (17% in HSE06 at those structures), and two by over 75%. At the same structures, 31 r²SCAN barriers differed in VASP by 0.05 eV (root mean square; 6%). Against the RPA at the same structures, 36 barriers of defects with H were on average 12% lower in r²SCAN, and 7 to 8% in HSE06 and DD-PBE0, while HISS's scattered by 12%. For 24 of bare vacancies, the root mean square difference was 5% in HSE06 and DD-PBE0, 10% in r²SCAN and 14% in HISS. ", "lab_check": "We found no measured barrier or rate that is known to be this defect's, so these values are unchecked. Models of films' anneals and transistors' drift that were built on like calculations have missed their tests against measurements.", "cell": {"atoms": "In36 Ga18 Zn18 O99", "side_Å": 13.0, "film's_density_g/cm³": 6.1}, "site": "cell 4, site 79 (In2Ga), an O that was chosen at random, apart from its cell's others", "charges": [{"charge": "+2", "start": {"vacant_O_site_in_the_perfect_film": {"its_metals_(and_how_many_O_each_has)": "Ga at 1.87 Å (4 O), In at 2.10 Å (5 O), In at 2.25 Å (6 O)", "Bader_charge_e": -1.3, "electron's_potential_energy_over_the_mean_at_O_eV": -0.12}}, "search": "12 relaxations at neighbouring places, 19 NEBs and 27 saddles", "hops": [{"hop": "the vacancy moves", "saddles_on_the_way": 1, "film's_change": {"furthest_move": "O by 2.31 Å", "move_over_0.5_Å": "8 O, 1 Ga and 1 In", "bonds_broken": "4 In–O and 1 Zn–O", "bonds_made": "4 In–O, 1 Ga–O and 1 Zn–O"}, "saddle": {"its_unstable_mode_moves_most": "O", "moving_O's_metals": "Ga at 1.84 Å (4 O), Zn at 2.27 Å (6 O), In at 2.36 Å (5 O)", "atoms_within_3.5_Å_of_the_moving_O_xyz": "O 0.00 0.00 0.00; Ga 1.32 -0.83 -0.97; Zn -2.21 -0.51 -0.11; In -0.57 1.39 1.82; O -2.46 0.97 1.18; In -0.96 2.51 -1.15; O -2.29 0.98 -1.62; O 2.92 -0.89 0.02; O -1.80 -2.26 1.25; In -0.07 -2.09 2.45; O -1.89 -1.96 -1.73; O 1.47 1.37 2.54; O 1.27 -2.52 -1.62; O -0.30 3.17 0.70; O 2.27 0.24 -2.35; Zn 2.82 -0.07 1.82; In -1.49 -0.44 -3.04", "imaginary_wavenumber_cm⁻¹": 53}, "end": {"metals_about_the_emptied_site": "In3"}, "end_over_the_start_eV": {"r²SCAN": -0.54, "HSE06": -0.34, "DD-PBE0": -0.3, "HISS": -0.05, "HSE06, relaxed": -0.36}, "barrier_eV": {"r²SCAN": 0.23, "HSE06": 0.32, "DD-PBE0": 0.35, "HISS": 0.5, "HSE06, relaxed": 0.31}, "barrier's_range_across_methods": {"eV": 0.28, "percent_of_their_mean": 81}, "zero-point_change_eV": -0.08, "rates": {"100 °C": {"prefactor_THz": 330.0, "log10_of_the_rate_per_second": {"r²SCAN": 11.5, "HSE06": 10.1, "DD-PBE0": 9.8, "HISS": 7.7, "HSE06, relaxed": 10.3}, "range_in_decades": 3.7}, "250 °C": {"prefactor_THz": 250.0, "log10_of_the_rate_per_second": {"r²SCAN": 12.2, "HSE06": 11.3, "DD-PBE0": 11.0, "HISS": 9.6, "HSE06, relaxed": 11.4}, "range_in_decades": 2.7}, "400 °C": {"prefactor_THz": 230.0, "log10_of_the_rate_per_second": {"r²SCAN": 12.7, "HSE06": 11.9, "DD-PBE0": 11.7, "HISS": 10.6, "HSE06, relaxed": 12.0}, "range_in_decades": 2.1}}}, {"hop": "the vacancy moves", "saddles_on_the_way": 1, "film's_change": {"furthest_move": "O by 1.98 Å", "move_over_0.5_Å": "2 O", "bonds_broken": "1 In–O", "bonds_made": "2 In–O"}, "saddle": {"its_unstable_mode_moves_most": "O", "moving_O's_metals": "Zn at 1.91 Å (4 O), In at 2.00 Å (4 O), In at 2.64 Å (6 O)", "atoms_within_3.5_Å_of_the_moving_O_xyz": "O 0.00 0.00 0.00; Zn -0.42 -0.71 -1.72; In 1.28 1.49 0.38; In -2.57 0.48 0.34; In 1.58 -2.01 1.00; O -2.28 -1.06 -1.13; O 0.11 -2.80 -0.25; O 1.62 -0.43 2.46; O -1.89 0.29 2.41; O 0.36 2.24 2.07; O -0.41 0.85 -3.00; In -2.00 -2.66 0.26; O 2.10 -0.07 -2.79", "imaginary_wavenumber_cm⁻¹": 167}, "end": {"metals_about_the_emptied_site": "In2Zn"}, "end_over_the_start_eV": {"r²SCAN": -0.34, "HSE06": -0.37, "DD-PBE0": -0.37, "HISS": -0.37, "HSE06, relaxed": -0.37}, "barrier_eV": {"r²SCAN": 0.32, "HSE06": 0.35, "DD-PBE0": 0.35, "HISS": 0.38, "HSE06, relaxed": 0.34}, "barrier's_range_across_methods": {"eV": 0.06, "percent_of_their_mean": 18}, "zero-point_change_eV": 0.0, "rates": {"100 °C": {"prefactor_THz": 2.6, "log10_of_the_rate_per_second": {"r²SCAN": 8.1, "HSE06": 7.7, "DD-PBE0": 7.7, "HISS": 7.2, "HSE06, relaxed": 7.8}, "range_in_decades": 0.8}, "250 °C": {"prefactor_THz": 2.6, "log10_of_the_rate_per_second": {"r²SCAN": 9.3, "HSE06": 9.1, "DD-PBE0": 9.1, "HISS": 8.7, "HSE06, relaxed": 9.2}, "range_in_decades": 0.6}, "400 °C": {"prefactor_THz": 2.6, "log10_of_the_rate_per_second": {"r²SCAN": 10.0, "HSE06": 9.8, "DD-PBE0": 9.8, "HISS": 9.5, "HSE06, relaxed": 9.9}, "range_in_decades": 0.5}}}, {"hop": "the vacancy moves", "saddles_on_the_way": 1, "film's_change": {"furthest_move": "O by 1.61 Å", "move_over_0.5_Å": "1 O and 1 Ga", "bonds_broken": "1 In–O and 1 Ga–O", "bonds_made": "1 Ga–O"}, "saddle": {"its_unstable_mode_moves_most": "Ga", "moving_O's_metals": "Zn at 1.97 Å (4 O), In at 2.03 Å (4 O), Zn at 2.31 Å (5 O)", "atoms_within_3.5_Å_of_the_moving_O_xyz": "O 0.00 0.00 0.00; Zn -0.96 -1.37 -1.04; In 0.79 -0.19 1.86; Zn -1.70 1.37 -0.78; Ga 1.88 0.76 -1.62; O -1.52 0.00 -2.28; O 0.78 2.11 -1.92; O -1.74 2.61 0.71; O 2.11 -0.88 -2.32; O 0.15 -2.65 -1.95; O 0.06 -1.67 3.05", "imaginary_wavenumber_cm⁻¹": 147}, "end": {"metals_about_the_emptied_site": "In2Zn"}, "end_over_the_start_eV": {"r²SCAN": 0.44, "HSE06": 0.42, "DD-PBE0": 0.42, "HISS": 0.39, "HSE06, relaxed": 0.41}, "barrier_eV": {"r²SCAN": 0.83, "HSE06": 0.84, "DD-PBE0": 0.85, "HISS": 0.88, "HSE06, relaxed": 0.83}, "barrier's_range_across_methods": {"eV": 0.05, "percent_of_their_mean": 6}, "zero-point_change_eV": -0.01, "rates": {"100 °C": {"prefactor_THz": 23.0, "log10_of_the_rate_per_second": {"r²SCAN": 2.2, "HSE06": 2.0, "DD-PBE0": 1.9, "HISS": 1.5, "HSE06, relaxed": 2.1}, "range_in_decades": 0.7}, "250 °C": {"prefactor_THz": 24.0, "log10_of_the_rate_per_second": {"r²SCAN": 5.4, "HSE06": 5.3, "DD-PBE0": 5.2, "HISS": 4.9, "HSE06, relaxed": 5.4}, "range_in_decades": 0.5}, "400 °C": {"prefactor_THz": 24.0, "log10_of_the_rate_per_second": {"r²SCAN": 7.2, "HSE06": 7.1, "DD-PBE0": 7.1, "HISS": 6.8, "HSE06, relaxed": 7.2}, "range_in_decades": 0.4}}}]}, {"charge": "0", "start": {"vacant_O_site_in_the_perfect_film": {"its_metals_(and_how_many_O_each_has)": "Ga at 1.87 Å (4 O), In at 2.10 Å (5 O), In at 2.25 Å (6 O)", "Bader_charge_e": -1.3, "electron's_potential_energy_over_the_mean_at_O_eV": -0.12}, "trapped_electrons": {"of_the_highest_filled_level": "In with 4 O has 17% (and gains 0.59 e), Ga with 3 O has 17% (and gains 0.54 e)", "closest_of_those_metals": "In–Ga at 2.81 Å, against 3.50 in the perfect film"}}, "search": "13 relaxations at neighbouring places, 24 NEBs and 25 saddles", "ionising": "It can give electrons to the conduction band. In r²SCAN the lowest such way found has its top 0.28 eV over the start. That is only an upper bound, and has no rate, since the band lies well over its true edge at this k-point. That way is lower than any hop that was found at this charge, so in r²SCAN it would probably ionise first.", "hops": [{"hop": "the vacancy moves", "saddles_on_the_way": 1, "film's_change": {"furthest_move": "O by 3.47 Å", "move_over_0.5_Å": "2 O, 1 Ga and 1 In", "bonds_broken": "2 In–O, 1 Ga–O and 2 Zn–O", "bonds_made": "2 In–O, 1 Ga–O and 1 Zn–O"}, "saddle": {"its_unstable_mode_moves_most": "O", "moving_O's_metals": "Zn at 1.91 Å (4 O), In at 2.00 Å (4 O), In at 2.20 Å (5 O)", "atoms_within_3.5_Å_of_the_moving_O_xyz": "O 0.00 0.00 0.00; Zn -1.33 -0.39 -1.32; In 0.51 1.76 0.81; In 0.88 -1.74 1.03; O -0.97 -2.61 0.17; O 0.84 -0.14 2.74; Ga 2.10 -1.06 -1.78; O 1.40 0.38 -2.72; O -1.29 1.18 -2.57; O -3.13 -0.59 -0.64; O 2.53 1.61 1.43; O -1.02 -1.75 -2.75; O 0.76 3.31 -0.55", "imaginary_wavenumber_cm⁻¹": 110}, "end": {"trapped_electrons": {"of_the_highest_filled_level": "In with 4 O has 25% (and gains 0.80 e), Zn with 4 O has 14% (and gains 0.27 e)", "closest_of_those_metals": "In–Zn at 2.78 Å, against 3.33 in the perfect film"}, "metals_about_the_emptied_site": "In2Zn"}, "end_over_the_start_eV": {"r²SCAN": -0.49, "HSE06": -0.56, "DD-PBE0": -0.56, "HISS": -0.59, "HSE06, relaxed": -0.58}, "barrier_eV": {"r²SCAN": 0.63, "HSE06": 0.75, "DD-PBE0": 0.81, "HISS": 0.95, "HSE06, relaxed": 0.75}, "barrier's_range_across_methods": {"eV": 0.32, "percent_of_their_mean": 42}, "zero-point_change_eV": -0.01, "rates": {"100 °C": {"prefactor_THz": 7.4, "log10_of_the_rate_per_second": {"DD-PBE0": 1.9}}, "250 °C": {"prefactor_THz": 7.3, "log10_of_the_rate_per_second": {"DD-PBE0": 5.0}}, "400 °C": {"prefactor_THz": 7.3, "log10_of_the_rate_per_second": {"DD-PBE0": 6.8}}}, "notes": ["At the saddle, in r²SCAN, HSE06, HISS and relaxed HSE06, the highest filled level lies over the conduction edge or within 0.3 eV of it, so in a larger cell the band may take its electrons."]}]}], "note_on_the_runs": "A run of rough relaxations has up to four, with the time of all and the steps of the longest.", "run_times": ["rough r²SCAN relaxations of a search, in our DFT code, 7 runs (170 atoms): 68 to 652 s each on 8 vCPUs (AMD EPYC).", "rough r²SCAN bands, with their saddles and descents, in our DFT code, 43 runs (170 atoms): 150 to 1,706 s each on 8 vCPUs (AMD EPYC, Intel Xeon).", "r²SCAN saddle search and single point, in our DFT code, 5 runs (170 atoms): 314 to 499 s each on 8 vCPUs (AMD EPYC).", "single points in HSE06, DD-PBE0, HISS, with the search for lower states, in our DFT code, 8 runs (170 atoms): 37 to 122 s each on one H200.", "HSE06 saddle search and single point, in our DFT code (170 atoms): 31 s on one H100.", "r²SCAN relaxation and single point, in our DFT code, 4 runs (170 atoms): 247 to 316 s each on 8 vCPUs (AMD EPYC).", "HSE06 relaxation and single point, in our DFT code, 4 runs (170 atoms): 21 to 34 s each on one H200.", "the whole cell's rough r²SCAN force constants, by finite differences, in our DFT code, 5 runs (170 atoms): 179 to 198 s each on one H200.", "HSE06 saddle search and single point, in our DFT code, 3 runs (170 atoms): 30 to 44 s each on one H200.", "the whole cell's rough r²SCAN force constants, by finite differences, in our DFT code (170 atoms): 217 s on one H100."]}